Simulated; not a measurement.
{"property": "binding of a point defect to a dislocation", "host": "Mo", "host_structure": "bcc", "dislocation": "1/2⟨111⟩ 71° mixed dislocation", "burgers_vector": "1/2⟨111⟩, 2.71 Å long", "line": "⟨111⟩", "glide_plane": "{110}", "defect": "Al in place of Mo", "series": ["Substitutes for Mo, and its vacancy, at the 1/2⟨111⟩ 71° mixed dislocation in Mo, by defect", "Al in place of Mo at the dislocations of Mo, by dislocation", "Substitutional Al at the 1/2⟨111⟩ 71° mixed dislocation in bcc elements, by host"], "definition": "The defect's energy in the perfect crystal less that at its best place found at the core, each over the same cell without it, so that a positive value means attraction. The defect is defined by the atoms added and removed, and may take any shape.", "cell": "A periodic cell of 609 atoms, 8.1 Å long along the line, has two straight dislocations of opposite sign. Each lies 22 Å from the nearest other, and the cell was strained to cancel its mean normal stresses across the line, which leaves shear stresses of up to 0.6 GPa. One dislocation takes the defect.", "method": "Plane-wave PAW DFT in our DFT code, at 0 K, with no vibrations or spin–orbit coupling. Every run has a cutoff of 330 eV (the middle of its fade, and below the program's default for many elements) and Gaussian smearing of 0.25 eV. PBEsol relaxed the structures, at its own lattice. The values in r²SCAN and RPBE are single points on those, scaled to each one's own volume. Each supercell's energy follows our DFT code's search for lower electronic states, magnetic ones included. The reference is a perfect supercell of 216 atoms with the same length along the line. Forces are under 0.02 eV/Å, with the atoms over 11 Å across the line from the defect held, on a 1×1×2 k-mesh that is shifted by a quarter step. Half-shifted meshes of 2×2×8 and 3×3×8 in the two cells, run from the same moments with no new search, change PBEsol's binding by +0.09 eV, which is added to each method's value. They also decide between places within 0.08 eV.", "search": "At the core the learned potential PET-MAD made 33 relaxations, from unlike sites and from random leaps. DFT relaxed 6 structures: the lowest of those and some sites picked for their strain or bonding. The perfect crystal was searched likewise, with 1 in DFT.", "known_errors": "This kind of calculation narrowly missed its check against measurements. r²SCAN gave 9 of 13 bindings within a factor of 1.5 (median error 18%), while H in Al, N in Fe, O in Ta and Ag in Al were 36 to 70% too weak. Differences between like cases had 13 of 16 signs right, but a median error of 53%, where 50% was allowed. That covers only the hosts Al, Fe, Ni, Cu, Ag, Ta and W. In a test with embedded-atom potentials, this cell bound a vacancy 9% more strongly in W and 9% more strongly in Fe than a cell over twice as wide. In 5 DFT repeats, a line at least half as long again changed the binding by 0.015 eV (3%) on average. In 11 random cases, a search twice as wide and from another seed changed none by over 0.03 eV (3%). On nine bindings in Al, Cu, Mo and W, eight of them in smaller cells, r²SCAN in VASP differed by 0.012 eV (2%) on average, and by at most 0.035 eV (9%). On 27 in Al, Nb and Ta it differed by 0.029 eV (4%) on average, and most for Fe, whose moments differed too: by 0.12 eV (14%) in Ta, and by 0.23 eV in Nb, where our DFT code found no binding. In 58 tests of r²SCAN, PBEsol and RPBE on small cells, these settings gave forces within 0.5% of those at 600 eV with the default cores.", "binding_energy_eV": {"PBEsol": 0.41, "r²SCAN": 0.46, "RPBE": 0.42}, "agreement": "All find attraction. They span 0.05 eV, or 12% of their mean size.", "by_place": {"about": "PBEsol's binding at each unlike place that it relaxed, on the relaxations' mesh, plus the finer meshes' change of the best place's binding. So the other rows can be 0.1 eV off.", "columns": ["x from the core's middle (Å)", "y", "the clean site's volume (% over the crystal's)", "nearest atoms", "binding (eV)"], "rows": [[-1.1, -0.5, -3.4, "12 Mo at 2.49–3.06 Å", 0.41], [1.2, -0.5, -3.1, "12 Mo at 2.49–3.07 Å", 0.39], [-1.4, 1.9, 12.4, "12 Mo at 2.70–3.30 Å", 0.17], [0.0, -2.8, -4.9, "14 Mo at 2.61–3.05 Å", 0.15], [3.8, -4.8, -2.2, "14 Mo at 2.64–3.11 Å", 0.11], [-18.5, 0.2, 0.0, "14 Mo at 2.74–3.10 Å", 0.09, "between the dislocations"]]}, "structures_in_PBEsol": {"about": "Of the main states. Atoms are given in Å from the guest, with z along the line, and at the core y normal to {110}. The crystal's nearest neighbours are 2.71 Å apart. A Löwdin charge depends on its basis, and suits only a comparison of the two places.", "clean_core": {"atoms_unlike_the_crystal's_by_common_neighbour_analysis_in_2.71_ang_of_line": {"other": 4}}, "at_the_core": {"ang_from_the_core's_middle": 1.3, "side": "the extra half-plane's (compressed)", "clean_site's_Voronoi_volume_percent_over_the_crystal's": -3.4, "nearest_atoms": "12 Mo at 2.49–3.06 Å", "ang_off_its_site": 0.06, "host_atoms_that_moved_over_0.3_bonds": 0, "Lowdin_charge_e": -0.61, "moment_added_to_the_cell_muB": 0.0, "atoms": ["Al 0.00 0.00 0.00", "Mo 2.32 0.08 0.90", "Mo -2.35 0.19 -0.82", "Mo 1.19 -2.23 -0.90", "Mo -1.27 -2.16 0.97", "Mo 0.00 0.01 -2.70", "Mo -0.30 2.40 1.24", "Mo 0.03 0.04 2.72", "Mo -0.32 2.36 -1.46", "Mo 2.26 0.07 -1.79", "Mo -2.28 0.19 1.88", "Mo -1.25 -2.13 -1.73", "Mo 1.17 -2.19 1.79", "Mo 2.80 2.45 -0.28", "Mo -3.11 2.53 0.23"]}, "in_the_perfect_crystal": {"nearest_atoms": "14 Mo at 2.74–3.09 Å", "ang_off_its_site": 0.0, "host_atoms_that_moved_over_0.3_bonds": 0, "Lowdin_charge_e": -0.62, "moment_added_to_the_cell_muB": 0.0, "atoms": ["Al 0.00 0.00 0.00", "Mo -2.58 0.00 -0.92", "Mo 2.58 0.00 0.92", "Mo 1.29 2.23 -0.92", "Mo -1.29 -2.23 0.92", "Mo 0.00 0.00 -2.74", "Mo 0.00 0.00 2.74", "Mo 1.29 -2.24 -0.92", "Mo -1.29 2.24 0.92", "Mo -1.26 2.18 -1.79", "Mo 1.26 -2.18 1.79", "Mo -1.26 -2.18 -1.79", "Mo 1.26 2.18 1.79", "Mo 2.52 0.00 -1.79", "Mo -2.52 0.00 1.79"]}}, "run_times": ["PBEsol relaxation of the host alone in the dipole's cell, with a search for lower electronic states, in our DFT code (609 atoms): 175 s on one H200.", "a search of a defect's sites and shapes, with the learned potential PET-MAD, 2 runs (216 to 609 atoms): 77 to 105 s each on 16 vCPUs (AMD EPYC).", "PBEsol relaxation of the defect in the dipole's cell, with a search for lower electronic states, in our DFT code, 3 runs (609 atoms): 160 to 169 s each on one H200.", "PBEsol relaxation of the defect in the dipole's cell, with a search for lower electronic states, in our DFT code, 3 runs (609 atoms): 158 to 173 s each on one H100.", "PBEsol single point of the host alone in the dipole's cell, on a finer mesh, in our DFT code (609 atoms): 94 s on one H100.", "PBEsol single point of the defect in the dipole's cell, on a finer mesh, in our DFT code (609 atoms): 81 s on one H200.", "PBEsol single point of the defect in the dipole's cell, on a finer mesh, in our DFT code (609 atoms): 98 s on one H100.", "r²SCAN single point of the defect in the dipole's cell, with a search for lower electronic states, in our DFT code (609 atoms): 252 s on one H200.", "r²SCAN single point of the host alone in the dipole's cell, with a search for lower electronic states, in our DFT code (609 atoms): 256 s on one H100.", "RPBE single point of the defect in the dipole's cell, with a search for lower electronic states, in our DFT code (609 atoms): 148 s on one H100.", "RPBE single point of the host alone in the dipole's cell, with a search for lower electronic states, in our DFT code (609 atoms): 140 s on one H200.", "PBEsol relaxation of the host alone in the perfect supercell, with a search for lower electronic states, in our DFT code (216 atoms): 694 s on 16 vCPUs (AMD EPYC).", "PBEsol relaxation of the defect in the perfect supercell, with a search for lower electronic states, in our DFT code (216 atoms): 710 s on 16 vCPUs (AMD EPYC).", "PBEsol single point of the host alone in the perfect supercell, on a finer mesh, in our DFT code (216 atoms): 24 s on one H100.", "PBEsol single point of the defect in the perfect supercell, on a finer mesh, in our DFT code (216 atoms): 24 s on one H200.", "r²SCAN single point of the defect in the perfect supercell, with a search for lower electronic states, in our DFT code (216 atoms): 1,063 s on 16 vCPUs (AMD EPYC).", "r²SCAN single point of the host alone in the perfect supercell, with a search for lower electronic states, in our DFT code (216 atoms): 1,395 s on 16 vCPUs (AMD EPYC).", "RPBE single point of the defect in the perfect supercell, with a search for lower electronic states, in our DFT code (216 atoms): 709 s on 16 vCPUs (AMD EPYC).", "RPBE single point of the host alone in the perfect supercell, with a search for lower electronic states, in our DFT code (216 atoms): 748 s on 16 vCPUs (AMD EPYC)."]}